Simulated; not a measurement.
{"series": "Thermal ALD on Ir(111) from Ir(CH2CHCH2)(CO)3", "what_changes": "the co-reactant", "about": "These values are gathered from the members' own records, and the series may have further members that aren't given here. A pair of members is compared in the methods that have both. The methods disagree on it if two put it in opposite orders, each by more than any stated margin, and it's otherwise too close to tell if one is within that margin. Signs are counted likewise. A percentage is null where the mean size is within the margin. Agreement between methods doesn't show that they're right.", "quantities": [{"quantity": "the lowest temperature at which the film grows, limited or not, in K", "methods_and_checks": ["Our own mean-field simulations of thermal ALD on one face of the film, every 25 °C from 50 to 650 °C, with rate constants from plane-wave DFT: rev-vdW-DF2's structures and vibrations, and each functional's single points. The model has only the film's own surface and buries free carbon only where a quantity says so, so it can miss the decomposition that ends a real window. It assumes that by-products never return, so that an uphill cycle can run, that a dose of Si or B limits itself, and that just one layer of a compound film can react in a cycle, and mixes freely. It also assumes that H and a co-reactant's own species don't crowd the precursor's, though in DFT's layers they do. Many windows rest on that, so a note gives rev-vdW-DF2's value with shared crowding where it differs. Each cycle has its own list of steps, whose choice can change a carbon-bearing precursor's growth hundreds of times, and decide whether there is any. A full layer can jam, since a step's products need their whole size in it, which can give a false lack of growth. Growth counts as the film's where it's near its composition, the precursor doesn't go on depositing with its residues, and no one foreign solid stays favoured, with over one atom a nm² of its foreign elements on the face, through all the doses (in unlimited growth, the precursor's) of the last cycle, or of most of the last ones where they swing. One usually is after some dose, so a real film may be impure. Growth doesn't count as self-limited where a longer dose of the precursor, or of a co-reactant with Al or Zn, was found to raise the deposit steeply, to several layers. All four functionals put every checked deposition from a halide, a carbonyl or RuO4 too far uphill, by about half of its enthalpy's mean size, so a lack of growth, or etching, may be false even where they agree. This model missed our pass mark against published processes (70% of each outcome right, and temperatures within 50 K, better than guessing their median and 75% in order). So did an earlier version, whose cases guided its changes. It ran at its own doses, on flat faces, and is fitted to no case, but wasn't built blind to any. Growth counted, self-limited or not, at any temperature that the paper tried, unless one foreign solid stayed favoured. The figures are rev-vdW-DF2's. Its new cases are too few for a pass. Of 6 processes that grew the metal, it grew it in 3, but all of those are just old cases with one more dose. In 6 that grew an oxide or a nitride, it grew no metal, but nothing else either. For 7 precursors, its temperatures of decomposition were a mean 219 K from the published ones (42% of the absolute temperature; +162 K with its sign), or 120 K (23%; +40 K) if their carbon can become graphite, against 85 K for guessing their median. Many of the published ones are only upper bounds, and one is disputed. On the old cases, which are no test of the changes, it grew the metal in 19 of the 24 that did (RPBE in 4, and rev-vdW-DF2 in 2 if every adsorbate crowds every other), and wrongly in 3 of the 11 that didn't. It was off by 78 K (16%; +58 K) in 18 lowest reported temperatures of growth, against 47 K for guessing, and by 267 K (50%; +255 K) in 8 of decomposition, or 126 K (24%; +37 K) with graphite, against 86 K. Temperatures outside 50 to 650 °C count as those ends, and without graphite 9 of the 15 precursors didn't decompose below 650 °C. Most of the processes that grew the metal burn the ligands of Ru, Rh or Ir, and none confirms the model's growth from a chloride, or of a silicide or an aluminide. The model also missed our pass mark on published processes for Co, Cu, Ni, Pt, W and four nitrides, with no silicide or aluminide among them. They were listed beforehand, but the model was then changed after runs on closely related cycles, and a few weren't calculated. In rev-vdW-DF2 it grew the metal in 13 of 15 that did (7 if every adsorbate crowds every other, and 4 in RPBE), though two of those were only a Cu precursor's own decomposition. The count stayed at 13 until more of nitrogen's steps were added, which made it 14, but that came after these results had been seen, so the gain is no test. It grew the metal in just 2 of 12 more that had been set aside as poorer tests. It grew a conducting nitride in 2 of 10 that did, and only from 450 °C. Of 28 that gave an oxide, another nitride or nothing, it wrongly grew the conductor in 11 (4 with that crowding), and nothing in 14. With O₂ or O₃ as the only co-reactant, all 12 processes of Co, Cu, Ni and W really gave oxides, but it gave the metal in 7. It was off by a mean 122 K (23% of the absolute temperature; +89 K with its sign) in 11 lowest reported temperatures of growth, most of all on the nitrides, against 79 K for guessing their median. In 11 temperatures of decomposition, many only bounds and none on Cu or Ni, it was off by 264 K (51%; +264 K), or 135 K (26%; +84 K) with graphite, against 66 K. Those figures count as 650 °C the 2 that didn't grow below that, and the 7 that didn't decompose (1 with graphite)."], "members": [{"member": "(CH3)2NNH2", "note": "None up to 923 K in rev-vdW-DF2, r²SCAN+rVV10, optB88-vdW and RPBE. How much of it would form wasn't calculated. The precursor's carbon has no sink in the model's main runs, so any that stays shuts the face, and limits the growth by assumption. A lack of deposition by the precursor alone, or a window's upper end, is therefore no sign that it's stable. In the other limit, if its carbon can also become graphite with no barrier, which may be too easy, the precursor alone first goes on depositing at 75 °C in rev-vdW-DF2. Growth counts as self-limited at 250 °C in rev-vdW-DF2; 275 °C in r²SCAN+rVV10; 225 °C in optB88-vdW, though it's unlimited at a lower temperature. Only thresholds tell the two apart, so it may still rise in step with the dose. "}, {"member": "(CH3)3CNH2", "note": "None up to 923 K in rev-vdW-DF2, r²SCAN+rVV10, optB88-vdW and RPBE. How much of it would form wasn't calculated. The precursor's carbon has no sink in the model's main runs, so any that stays shuts the face, and limits the growth by assumption. A lack of deposition by the precursor alone, or a window's upper end, is therefore no sign that it's stable. In the other limit, if its carbon can also become graphite with no barrier, which may be too easy, the precursor alone first goes on depositing at 75 °C in rev-vdW-DF2."}, {"member": "CH3CH(CH3)OH", "note": "None up to 923 K in rev-vdW-DF2, r²SCAN+rVV10, optB88-vdW and RPBE. How much of it would form wasn't calculated. The precursor's carbon has no sink in the model's main runs, so any that stays shuts the face, and limits the growth by assumption. A lack of deposition by the precursor alone, or a window's upper end, is therefore no sign that it's stable. In the other limit, if its carbon can also become graphite with no barrier, which may be too easy, the precursor alone first goes on depositing at 75 °C in rev-vdW-DF2."}, {"member": "CH3CH2I and then H2", "note": "None up to 923 K in rev-vdW-DF2, optB88-vdW and RPBE. The cycles already deposit from 348 K in rev-vdW-DF2 (solid C), 348 K in optB88-vdW (solid C) and 448 K in RPBE (solid C), and only the favouring of that solid keeps this from counting. How much of it would form wasn't calculated. The precursor's carbon has no sink in the model's main runs, so any that stays shuts the face, and limits the growth by assumption. A lack of deposition by the precursor alone, or a window's upper end, is therefore no sign that it's stable. In the other limit, if its carbon can also become graphite with no barrier, which may be too easy, the precursor alone first goes on depositing at 75 °C in rev-vdW-DF2. Only thresholds tell the two apart, so it may still rise in step with the dose."}, {"member": "CH3CH2OH", "note": "None up to 923 K in rev-vdW-DF2, r²SCAN+rVV10, optB88-vdW and RPBE. How much of it would form wasn't calculated. The precursor's carbon has no sink in the model's main runs, so any that stays shuts the face, and limits the growth by assumption. A lack of deposition by the precursor alone, or a window's upper end, is therefore no sign that it's stable. In the other limit, if its carbon can also become graphite with no barrier, which may be too easy, the precursor alone first goes on depositing at 75 °C in rev-vdW-DF2."}, {"member": "CH3OH", "note": "None up to 923 K in rev-vdW-DF2, r²SCAN+rVV10, optB88-vdW and RPBE. How much of it would form wasn't calculated. The precursor's carbon has no sink in the model's main runs, so any that stays shuts the face, and limits the growth by assumption. A lack of deposition by the precursor alone, or a window's upper end, is therefore no sign that it's stable. In the other limit, if its carbon can also become graphite with no barrier, which may be too easy, the precursor alone first goes on depositing at 75 °C in rev-vdW-DF2."}, {"member": "H2", "note": "None up to 923 K in rev-vdW-DF2, optB88-vdW and RPBE. How much of it would form wasn't calculated. The precursor's carbon has no sink in the model's main runs, so any that stays shuts the face, and limits the growth by assumption. A lack of deposition by the precursor alone, or a window's upper end, is therefore no sign that it's stable. In the other limit, if its carbon can also become graphite with no barrier, which may be too easy, the precursor alone first goes on depositing at 75 °C in rev-vdW-DF2. Only thresholds tell the two apart, so it may still rise in step with the dose."}, {"member": "H2O", "note": "None up to 923 K in RPBE. With shared crowding, none. How much of it would form wasn't calculated. At 250 °C rev-vdW-DF2 favours solid C after Ir(CH2CHCH2)(CO)3, by 1.20 eV an atom. The model keeps such atoms on top, for another dose to remove, so a real film may be less pure, or that solid. The precursor's carbon has no sink in the model's main runs, so any that stays shuts the face, and limits the growth by assumption. A lack of deposition by the precursor alone, or a window's upper end, is therefore no sign that it's stable. In the other limit, if its carbon can also become graphite with no barrier, which may be too easy, the precursor alone first goes on depositing at 75 °C in rev-vdW-DF2. Growth counts as self-limited at 225 to 250 °C in rev-vdW-DF2; 275 to 300 °C in r²SCAN+rVV10; 225 to 250 °C in optB88-vdW, though it's unlimited at a lower temperature. Only thresholds tell the two apart, so it may still rise in step with the dose. At 225 °C in optB88-vdW the cycles don't settle, but swing, and their mean is given. Such swings need the model's uniform layer, and may not be real."}, {"member": "H2O2", "note": "None up to 923 K in RPBE. With shared crowding, none. The cycles already deposit from 323 K in rev-vdW-DF2 (solid C), 323 K in r²SCAN+rVV10 (solid C), 323 K in optB88-vdW (solid C) and 323 K in RPBE (solid C), and only the favouring of that solid keeps this from counting. How much of it would form wasn't calculated. At 225 °C rev-vdW-DF2 favours solid C after Ir(CH2CHCH2)(CO)3, by 1.17 eV an atom; and IrO2 after H2O2, by 0.53 eV an atom. The model keeps such atoms on top, for another dose to remove, so a real film may be less pure, or that solid. The precursor's carbon has no sink in the model's main runs, so any that stays shuts the face, and limits the growth by assumption. A lack of deposition by the precursor alone, or a window's upper end, is therefore no sign that it's stable. In the other limit, if its carbon can also become graphite with no barrier, which may be too easy, the precursor alone first goes on depositing at 75 °C in rev-vdW-DF2. IrO2 or IrO3 leaves as fast as its vapour pressure in the model allows at 325 to 600 and 650 °C in rev-vdW-DF2; 500 to 650 °C in r²SCAN+rVV10; 325 to 650 °C in optB88-vdW. That rate is an upper bound, and the pressure can be several powers of ten off, so any etching, onset or end of growth there is unsure. Only thresholds tell the two apart, so it may still rise in step with the dose."}, {"member": "HCHO", "note": "None up to 923 K in rev-vdW-DF2, r²SCAN+rVV10, optB88-vdW and RPBE. How much of it would form wasn't calculated. The precursor's carbon has no sink in the model's main runs, so any that stays shuts the face, and limits the growth by assumption. A lack of deposition by the precursor alone, or a window's upper end, is therefore no sign that it's stable. In the other limit, if its carbon can also become graphite with no barrier, which may be too easy, the precursor alone first goes on depositing at 75 °C in rev-vdW-DF2. Only thresholds tell the two apart, so it may still rise in step with the dose. At 250 °C in r²SCAN+rVV10; 175 °C in RPBE the cycles don't settle, but swing, and their mean is given. Such swings need the model's uniform layer, and may not be real."}, {"member": "HCOOH", "note": "None up to 923 K in rev-vdW-DF2, r²SCAN+rVV10, optB88-vdW and RPBE. How much of it would form wasn't calculated. The precursor's carbon has no sink in the model's main runs, so any that stays shuts the face, and limits the growth by assumption. A lack of deposition by the precursor alone, or a window's upper end, is therefore no sign that it's stable. In the other limit, if its carbon can also become graphite with no barrier, which may be too easy, the precursor alone first goes on depositing at 75 °C in rev-vdW-DF2."}, {"member": "HI and then H2", "note": "None up to 923 K in rev-vdW-DF2, optB88-vdW and RPBE. How much of it would form wasn't calculated. The precursor's carbon has no sink in the model's main runs, so any that stays shuts the face, and limits the growth by assumption. A lack of deposition by the precursor alone, or a window's upper end, is therefore no sign that it's stable. In the other limit, if its carbon can also become graphite with no barrier, which may be too easy, the precursor alone first goes on depositing at 75 °C in rev-vdW-DF2. Only thresholds tell the two apart, so it may still rise in step with the dose."}, {"member": "N2H4", "note": "None up to 923 K in rev-vdW-DF2, r²SCAN+rVV10, optB88-vdW and RPBE. The cycles already deposit from 348 K in rev-vdW-DF2 (solid C), 423 K in r²SCAN+rVV10 (solid C), 348 K in optB88-vdW (solid C) and 448 K in RPBE (solid C), and only the favouring of that solid keeps this from counting. How much of it would form wasn't calculated. The precursor's carbon has no sink in the model's main runs, so any that stays shuts the face, and limits the growth by assumption. A lack of deposition by the precursor alone, or a window's upper end, is therefore no sign that it's stable. In the other limit, if its carbon can also become graphite with no barrier, which may be too easy, the precursor alone first goes on depositing at 75 °C in rev-vdW-DF2. Only thresholds tell the two apart, so it may still rise in step with the dose. Near or below the simulated amounts of NH*, DFT's layers rebuild the face or react, so their saturation is unsure, and a real face may go on reacting."}, {"member": "N2O", "note": "None up to 923 K in RPBE. With shared crowding, none. How much of it would form wasn't calculated. At 250 °C rev-vdW-DF2 favours solid C after Ir(CH2CHCH2)(CO)3, by 1.20 eV an atom; and IrO2 after N2O, by 0.14 eV an atom. The model keeps such atoms on top, for another dose to remove, so a real film may be less pure, or that solid. The precursor's carbon has no sink in the model's main runs, so any that stays shuts the face, and limits the growth by assumption. A lack of deposition by the precursor alone, or a window's upper end, is therefore no sign that it's stable. In the other limit, if its carbon can also become graphite with no barrier, which may be too easy, the precursor alone first goes on depositing at 75 °C in rev-vdW-DF2. IrO3 leaves as fast as its vapour pressure in the model allows at 325 to 400 °C in rev-vdW-DF2; 500 to 625 °C in r²SCAN+rVV10; 325 to 475 °C in optB88-vdW. That rate is an upper bound, and the pressure can be several powers of ten off, so any etching, onset or end of growth there is unsure. Only thresholds tell the two apart, so it may still rise in step with the dose. Such swings need the model's uniform layer, and may not be real."}, {"member": "NH3", "note": "None up to 923 K in rev-vdW-DF2, r²SCAN+rVV10, optB88-vdW and RPBE. How much of it would form wasn't calculated. The precursor's carbon has no sink in the model's main runs, so any that stays shuts the face, and limits the growth by assumption. A lack of deposition by the precursor alone, or a window's upper end, is therefore no sign that it's stable. In the other limit, if its carbon can also become graphite with no barrier, which may be too easy, the precursor alone first goes on depositing at 75 °C in rev-vdW-DF2."}, {"member": "NH3 and then H2", "note": "None up to 923 K in rev-vdW-DF2, optB88-vdW and RPBE. The cycles already deposit from 348 K in rev-vdW-DF2 (solid C), 348 K in optB88-vdW (solid C) and 448 K in RPBE (solid C), and only the favouring of that solid keeps this from counting. How much of it would form wasn't calculated. The precursor's carbon has no sink in the model's main runs, so any that stays shuts the face, and limits the growth by assumption. A lack of deposition by the precursor alone, or a window's upper end, is therefore no sign that it's stable. In the other limit, if its carbon can also become graphite with no barrier, which may be too easy, the precursor alone first goes on depositing at 75 °C in rev-vdW-DF2. Only thresholds tell the two apart, so it may still rise in step with the dose."}, {"member": "O2", "note": "None up to 923 K in RPBE. With shared crowding, 323 K. The cycles already deposit from 323 K in rev-vdW-DF2 (solid C), 323 K in r²SCAN+rVV10 (solid C) and 323 K in optB88-vdW (solid C), and only the favouring of that solid keeps this from counting. How much of it would form wasn't calculated. At 225 °C rev-vdW-DF2 favours solid C after Ir(CH2CHCH2)(CO)3, by 1.17 eV an atom; and IrO2 after O2, by 0.47 eV an atom. The model keeps such atoms on top, for another dose to remove, so a real film may be less pure, or that solid. The precursor's carbon has no sink in the model's main runs, so any that stays shuts the face, and limits the growth by assumption. A lack of deposition by the precursor alone, or a window's upper end, is therefore no sign that it's stable. In the other limit, if its carbon can also become graphite with no barrier, which may be too easy, the precursor alone first goes on depositing at 75 °C in rev-vdW-DF2. IrO2 or IrO3 leaves as fast as its vapour pressure in the model allows at 325 to 650 °C in rev-vdW-DF2; 500 to 650 °C in r²SCAN+rVV10; 325 to 650 °C in optB88-vdW. That rate is an upper bound, and the pressure can be several powers of ten off, so any etching, onset or end of growth there is unsure. Only thresholds tell the two apart, so it may still rise in step with the dose. Up to 400 °C the film is etched as IrO3 in only some functionals (50 to 400 °C in RPBE), so that may be their error. At 50 °C that gas's vapour pressure is about 1e-21 Pa in rev-vdW-DF2, 1e-30 Pa in r²SCAN+rVV10, 1e-22 Pa in optB88-vdW and 1e2 Pa in RPBE."}, {"member": "O2 and then CH3OH", "note": "None up to 923 K in RPBE. With shared crowding, 323 K. The cycles already deposit from 323 K in rev-vdW-DF2 (solid C), 323 K in r²SCAN+rVV10 (solid C) and 323 K in optB88-vdW (solid C), and only the favouring of that solid keeps this from counting. How much of it would form wasn't calculated. At 250 °C rev-vdW-DF2 favours solid C after Ir(CH2CHCH2)(CO)3, by 1.20 eV an atom; and IrO2 after O2, by 0.46 eV an atom; and C after CH3OH, by 0.64 eV an atom. The model keeps such atoms on top, for another dose to remove, so a real film may be less pure, or that solid. The precursor's carbon has no sink in the model's main runs, so any that stays shuts the face, and limits the growth by assumption. A lack of deposition by the precursor alone, or a window's upper end, is therefore no sign that it's stable. In the other limit, if its carbon can also become graphite with no barrier, which may be too easy, the precursor alone first goes on depositing at 75 °C in rev-vdW-DF2. IrO2 or IrO3 leaves as fast as its vapour pressure in the model allows at 325 to 650 °C in rev-vdW-DF2; 500 to 650 °C in r²SCAN+rVV10; 325 to 650 °C in optB88-vdW. That rate is an upper bound, and the pressure can be several powers of ten off, so any etching, onset or end of growth there is unsure. Only thresholds tell the two apart, so it may still rise in step with the dose. Up to 400 °C the film is etched as IrO3 in only some functionals (50 to 400 °C in RPBE), so that may be their error. At 50 °C that gas's vapour pressure is about 1e-21 Pa in rev-vdW-DF2, 1e-30 Pa in r²SCAN+rVV10, 1e-22 Pa in optB88-vdW and 1e2 Pa in RPBE."}, {"member": "O2 and then H2", "note": "None up to 923 K in RPBE. Perhaps lower in optB88-vdW. With shared crowding, 323 K. The cycles already deposit from 323 K in rev-vdW-DF2 (solid C), and only the favouring of that solid keeps this from counting. How much of it would form wasn't calculated. At 225 °C rev-vdW-DF2 favours solid C after Ir(CH2CHCH2)(CO)3, by 1.20 eV an atom; and IrO2 after O2, by 0.47 eV an atom. The model keeps such atoms on top, for another dose to remove, so a real film may be less pure, or that solid. That run has only the shared steps, and may crowd the precursor's own O, N or Si differently, so either result may be false. The precursor's carbon has no sink in the model's main runs, so any that stays shuts the face, and limits the growth by assumption. A lack of deposition by the precursor alone, or a window's upper end, is therefore no sign that it's stable. In the other limit, if its carbon can also become graphite with no barrier, which may be too easy, the precursor alone first goes on depositing at 75 °C in rev-vdW-DF2. IrO2 or IrO3 leaves as fast as its vapour pressure in the model allows at 325 to 650 °C in rev-vdW-DF2; 500 to 650 °C in r²SCAN+rVV10; 325 to 650 °C in optB88-vdW. That rate is an upper bound, and the pressure can be several powers of ten off, so any etching, onset or end of growth there is unsure. Only thresholds tell the two apart, so it may still rise in step with the dose. Up to 400 °C the film is etched as IrO3 in only some functionals (50 to 400 °C in RPBE), so that may be their error. At 50 °C that gas's vapour pressure is about 1e-21 Pa in rev-vdW-DF2, 1e-30 Pa in r²SCAN+rVV10, 1e-22 Pa in optB88-vdW and 1e2 Pa in RPBE.", "rev-vdW-DF2": 348.0, "r²SCAN+rVV10": 348.0, "optB88-vdW": 323.0}, {"member": "O2 and then NH3", "note": "None up to 923 K in RPBE. With shared crowding, 323 K. The cycles already deposit from 323 K in rev-vdW-DF2 (solid C), 348 K in r²SCAN+rVV10 (solid C) and 323 K in optB88-vdW (solid C), and only the favouring of that solid keeps this from counting. How much of it would form wasn't calculated. At 225 °C rev-vdW-DF2 favours solid C after Ir(CH2CHCH2)(CO)3, by 1.19 eV an atom; and IrO2 after O2, by 0.47 eV an atom. The model keeps such atoms on top, for another dose to remove, so a real film may be less pure, or that solid. The precursor's carbon has no sink in the model's main runs, so any that stays shuts the face, and limits the growth by assumption. A lack of deposition by the precursor alone, or a window's upper end, is therefore no sign that it's stable. In the other limit, if its carbon can also become graphite with no barrier, which may be too easy, the precursor alone first goes on depositing at 75 °C in rev-vdW-DF2. IrO2 or IrO3 leaves as fast as its vapour pressure in the model allows at 325 to 650 °C in rev-vdW-DF2; 500 to 650 °C in r²SCAN+rVV10; 325 to 650 °C in optB88-vdW. That rate is an upper bound, and the pressure can be several powers of ten off, so any etching, onset or end of growth there is unsure. Only thresholds tell the two apart, so it may still rise in step with the dose. Such swings need the model's uniform layer, and may not be real. Up to 400 °C the film is etched as IrO3 in only some functionals (50 to 400 °C in RPBE), so that may be their error. At 50 °C that gas's vapour pressure is about 1e-21 Pa in rev-vdW-DF2, 1e-30 Pa in r²SCAN+rVV10, 1e-22 Pa in optB88-vdW and 1e2 Pa in RPBE."}, {"member": "O3", "note": "Perhaps lower in rev-vdW-DF2, r²SCAN+rVV10, optB88-vdW and RPBE. With shared crowding, none. The model keeps such atoms on top, for another dose to remove, so a real film may be less pure, or that solid. The precursor's carbon has no sink in the model's main runs, so any that stays shuts the face, and limits the growth by assumption. A lack of deposition by the precursor alone, or a window's upper end, is therefore no sign that it's stable. In the other limit, if its carbon can also become graphite with no barrier, which may be too easy, the precursor alone first goes on depositing at 75 °C in rev-vdW-DF2. IrO2 or IrO3 leaves as fast as its vapour pressure in the model allows at 325 to 350 and 425 to 650 °C in rev-vdW-DF2; 500 to 650 °C in r²SCAN+rVV10; 325 to 650 °C in optB88-vdW. That rate is an upper bound, and the pressure can be several powers of ten off, so any etching, onset or end of growth there is unsure. Only thresholds tell the two apart, so it may still rise in step with the dose. At 75 °C that gas's vapour pressure is about 1e-19 Pa in rev-vdW-DF2, 1e-27 Pa in r²SCAN+rVV10, 1e-20 Pa in optB88-vdW and 1e2 Pa in RPBE. Near or below the simulated amounts of O*, DFT's layers rebuild the face or react, so their saturation is unsure, and a real face may go on reacting.", "rev-vdW-DF2": 323.0, "r²SCAN+rVV10": 323.0, "optB88-vdW": 323.0, "RPBE": 323.0}, {"member": "O3 and then H2", "note": "Perhaps lower in optB88-vdW and RPBE. With shared crowding, none. At 225 °C rev-vdW-DF2 favours solid C after Ir(CH2CHCH2)(CO)3, by 1.20 eV an atom; and IrO2 after O3, by 1.07 eV an atom. The model keeps such atoms on top, for another dose to remove, so a real film may be less pure, or that solid. The precursor's carbon has no sink in the model's main runs, so any that stays shuts the face, and limits the growth by assumption. A lack of deposition by the precursor alone, or a window's upper end, is therefore no sign that it's stable. In the other limit, if its carbon can also become graphite with no barrier, which may be too easy, the precursor alone first goes on depositing at 75 °C in rev-vdW-DF2. IrO2 or IrO3 leaves as fast as its vapour pressure in the model allows at 325 to 350 and 425 to 650 °C in rev-vdW-DF2; 500 to 650 °C in r²SCAN+rVV10; 325 to 650 °C in optB88-vdW. That rate is an upper bound, and the pressure can be several powers of ten off, so any etching, onset or end of growth there is unsure. Only thresholds tell the two apart, so it may still rise in step with the dose. Such swings need the model's uniform layer, and may not be real. Up to 400 °C the film is etched as IrO3 in only some functionals (75 to 400 °C in RPBE), so that may be their error. At 75 °C that gas's vapour pressure is about 1e-19 Pa in rev-vdW-DF2, 1e-27 Pa in r²SCAN+rVV10, 1e-20 Pa in optB88-vdW and 1e2 Pa in RPBE.", "rev-vdW-DF2": 348.0, "r²SCAN+rVV10": 348.0, "optB88-vdW": 323.0, "RPBE": 323.0}, {"member": "chd", "note": "None up to 923 K in r²SCAN+rVV10 and RPBE. How much of it would form wasn't calculated. The precursor's carbon has no sink in the model's main runs, so any that stays shuts the face, and limits the growth by assumption. A lack of deposition by the precursor alone, or a window's upper end, is therefore no sign that it's stable. In the other limit, if its carbon can also become graphite with no barrier, which may be too easy, the precursor alone first goes on depositing at 75 °C in rev-vdW-DF2.", "rev-vdW-DF2": 348.0, "optB88-vdW": 348.0}]}, {"quantity": "the width of the film's window of self-limited growth up to 400 °C, in K (25 for each temperature in it)", "methods_and_checks": ["Our own mean-field simulations of thermal ALD on one face of the film, every 25 °C from 50 to 650 °C, with rate constants from plane-wave DFT: rev-vdW-DF2's structures and vibrations, and each functional's single points. The model has only the film's own surface and buries free carbon only where a quantity says so, so it can miss the decomposition that ends a real window. It assumes that by-products never return, so that an uphill cycle can run, that a dose of Si or B limits itself, and that just one layer of a compound film can react in a cycle, and mixes freely. It also assumes that H and a co-reactant's own species don't crowd the precursor's, though in DFT's layers they do. Many windows rest on that, so a note gives rev-vdW-DF2's value with shared crowding where it differs. Each cycle has its own list of steps, whose choice can change a carbon-bearing precursor's growth hundreds of times, and decide whether there is any. A full layer can jam, since a step's products need their whole size in it, which can give a false lack of growth. Growth counts as the film's where it's near its composition, the precursor doesn't go on depositing with its residues, and no one foreign solid stays favoured, with over one atom a nm² of its foreign elements on the face, through all the doses (in unlimited growth, the precursor's) of the last cycle, or of most of the last ones where they swing. One usually is after some dose, so a real film may be impure. Growth doesn't count as self-limited where a longer dose of the precursor, or of a co-reactant with Al or Zn, was found to raise the deposit steeply, to several layers. All four functionals put every checked deposition from a halide, a carbonyl or RuO4 too far uphill, by about half of its enthalpy's mean size, so a lack of growth, or etching, may be false even where they agree. This model missed our pass mark against published processes (70% of each outcome right, and temperatures within 50 K, better than guessing their median and 75% in order). So did an earlier version, whose cases guided its changes. It ran at its own doses, on flat faces, and is fitted to no case, but wasn't built blind to any. Growth counted, self-limited or not, at any temperature that the paper tried, unless one foreign solid stayed favoured. The figures are rev-vdW-DF2's. Its new cases are too few for a pass. Of 6 processes that grew the metal, it grew it in 3, but all of those are just old cases with one more dose. In 6 that grew an oxide or a nitride, it grew no metal, but nothing else either. For 7 precursors, its temperatures of decomposition were a mean 219 K from the published ones (42% of the absolute temperature; +162 K with its sign), or 120 K (23%; +40 K) if their carbon can become graphite, against 85 K for guessing their median. Many of the published ones are only upper bounds, and one is disputed. On the old cases, which are no test of the changes, it grew the metal in 19 of the 24 that did (RPBE in 4, and rev-vdW-DF2 in 2 if every adsorbate crowds every other), and wrongly in 3 of the 11 that didn't. It was off by 78 K (16%; +58 K) in 18 lowest reported temperatures of growth, against 47 K for guessing, and by 267 K (50%; +255 K) in 8 of decomposition, or 126 K (24%; +37 K) with graphite, against 86 K. Temperatures outside 50 to 650 °C count as those ends, and without graphite 9 of the 15 precursors didn't decompose below 650 °C. Most of the processes that grew the metal burn the ligands of Ru, Rh or Ir, and none confirms the model's growth from a chloride, or of a silicide or an aluminide. The model also missed our pass mark on published processes for Co, Cu, Ni, Pt, W and four nitrides, with no silicide or aluminide among them. They were listed beforehand, but the model was then changed after runs on closely related cycles, and a few weren't calculated. In rev-vdW-DF2 it grew the metal in 13 of 15 that did (7 if every adsorbate crowds every other, and 4 in RPBE), though two of those were only a Cu precursor's own decomposition. The count stayed at 13 until more of nitrogen's steps were added, which made it 14, but that came after these results had been seen, so the gain is no test. It grew the metal in just 2 of 12 more that had been set aside as poorer tests. It grew a conducting nitride in 2 of 10 that did, and only from 450 °C. Of 28 that gave an oxide, another nitride or nothing, it wrongly grew the conductor in 11 (4 with that crowding), and nothing in 14. With O₂ or O₃ as the only co-reactant, all 12 processes of Co, Cu, Ni and W really gave oxides, but it gave the metal in 7. It was off by a mean 122 K (23% of the absolute temperature; +89 K with its sign) in 11 lowest reported temperatures of growth, most of all on the nitrides, against 79 K for guessing their median. In 11 temperatures of decomposition, many only bounds and none on Cu or Ni, it was off by 264 K (51%; +264 K), or 135 K (26%; +84 K) with graphite, against 66 K. Those figures count as 650 °C the 2 that didn't grow below that, and the 7 that didn't decompose (1 with graphite)."], "members": [{"member": "(CH3)2NNH2", "note": "The precursor's carbon has no sink in the model's main runs, so any that stays shuts the face, and limits the growth by assumption. A lack of deposition by the precursor alone, or a window's upper end, is therefore no sign that it's stable. In the other limit, if its carbon can also become graphite with no barrier, which may be too easy, the precursor alone first goes on depositing at 75 °C in rev-vdW-DF2. Growth counts as self-limited at 250 °C in rev-vdW-DF2; 275 °C in r²SCAN+rVV10; 225 °C in optB88-vdW, though it's unlimited at a lower temperature. Only thresholds tell the two apart, so it may still rise in step with the dose. ", "rev-vdW-DF2": 0.0, "r²SCAN+rVV10": 0.0, "optB88-vdW": 0.0, "RPBE": 0.0}, {"member": "(CH3)3CNH2", "note": "The precursor's carbon has no sink in the model's main runs, so any that stays shuts the face, and limits the growth by assumption. A lack of deposition by the precursor alone, or a window's upper end, is therefore no sign that it's stable. In the other limit, if its carbon can also become graphite with no barrier, which may be too easy, the precursor alone first goes on depositing at 75 °C in rev-vdW-DF2.", "rev-vdW-DF2": 0.0, "r²SCAN+rVV10": 0.0, "optB88-vdW": 0.0, "RPBE": 0.0}, {"member": "CH3CH(CH3)OH", "note": "The precursor's carbon has no sink in the model's main runs, so any that stays shuts the face, and limits the growth by assumption. A lack of deposition by the precursor alone, or a window's upper end, is therefore no sign that it's stable. In the other limit, if its carbon can also become graphite with no barrier, which may be too easy, the precursor alone first goes on depositing at 75 °C in rev-vdW-DF2.", "rev-vdW-DF2": 0.0, "r²SCAN+rVV10": 0.0, "optB88-vdW": 0.0, "RPBE": 0.0}, {"member": "CH3CH2I and then H2", "note": "The precursor's carbon has no sink in the model's main runs, so any that stays shuts the face, and limits the growth by assumption. A lack of deposition by the precursor alone, or a window's upper end, is therefore no sign that it's stable. In the other limit, if its carbon can also become graphite with no barrier, which may be too easy, the precursor alone first goes on depositing at 75 °C in rev-vdW-DF2. Only thresholds tell the two apart, so it may still rise in step with the dose.", "rev-vdW-DF2": 0.0, "optB88-vdW": 0.0, "RPBE": 0.0}, {"member": "CH3CH2OH", "note": "The precursor's carbon has no sink in the model's main runs, so any that stays shuts the face, and limits the growth by assumption. A lack of deposition by the precursor alone, or a window's upper end, is therefore no sign that it's stable. In the other limit, if its carbon can also become graphite with no barrier, which may be too easy, the precursor alone first goes on depositing at 75 °C in rev-vdW-DF2.", "rev-vdW-DF2": 0.0, "r²SCAN+rVV10": 0.0, "optB88-vdW": 0.0, "RPBE": 0.0}, {"member": "CH3OH", "note": "The precursor's carbon has no sink in the model's main runs, so any that stays shuts the face, and limits the growth by assumption. A lack of deposition by the precursor alone, or a window's upper end, is therefore no sign that it's stable. In the other limit, if its carbon can also become graphite with no barrier, which may be too easy, the precursor alone first goes on depositing at 75 °C in rev-vdW-DF2.", "rev-vdW-DF2": 0.0, "r²SCAN+rVV10": 0.0, "optB88-vdW": 0.0, "RPBE": 0.0}, {"member": "H2", "note": "The precursor's carbon has no sink in the model's main runs, so any that stays shuts the face, and limits the growth by assumption. A lack of deposition by the precursor alone, or a window's upper end, is therefore no sign that it's stable. In the other limit, if its carbon can also become graphite with no barrier, which may be too easy, the precursor alone first goes on depositing at 75 °C in rev-vdW-DF2. Only thresholds tell the two apart, so it may still rise in step with the dose.", "rev-vdW-DF2": 0.0, "optB88-vdW": 0.0, "RPBE": 0.0}, {"member": "H2O", "note": "With shared crowding, 0 K. The precursor's own deposition leaves 0 K of rev-vdW-DF2's window if its carbon can also become graphite with no barrier. At 250 °C rev-vdW-DF2 favours solid C after Ir(CH2CHCH2)(CO)3, by 1.20 eV an atom. The model keeps such atoms on top, for another dose to remove, so a real film may be less pure, or that solid. The precursor's carbon has no sink in the model's main runs, so any that stays shuts the face, and limits the growth by assumption. A lack of deposition by the precursor alone, or a window's upper end, is therefore no sign that it's stable. In the other limit, if its carbon can also become graphite with no barrier, which may be too easy, the precursor alone first goes on depositing at 75 °C in rev-vdW-DF2. Growth counts as self-limited at 225 to 250 °C in rev-vdW-DF2; 275 to 300 °C in r²SCAN+rVV10; 225 to 250 °C in optB88-vdW, though it's unlimited at a lower temperature. Only thresholds tell the two apart, so it may still rise in step with the dose. At 225 °C in optB88-vdW the cycles don't settle, but swing, and their mean is given. Such swings need the model's uniform layer, and may not be real.", "RPBE": 0.0}, {"member": "H2O2", "note": "With shared crowding, 0 K. The precursor's own deposition leaves 50 K of rev-vdW-DF2's window if its carbon can also become graphite with no barrier. At 225 °C rev-vdW-DF2 favours solid C after Ir(CH2CHCH2)(CO)3, by 1.17 eV an atom; and IrO2 after H2O2, by 0.53 eV an atom. The model keeps such atoms on top, for another dose to remove, so a real film may be less pure, or that solid. The precursor's carbon has no sink in the model's main runs, so any that stays shuts the face, and limits the growth by assumption. A lack of deposition by the precursor alone, or a window's upper end, is therefore no sign that it's stable. In the other limit, if its carbon can also become graphite with no barrier, which may be too easy, the precursor alone first goes on depositing at 75 °C in rev-vdW-DF2. IrO2 or IrO3 leaves as fast as its vapour pressure in the model allows at 325 to 600 and 650 °C in rev-vdW-DF2; 500 to 650 °C in r²SCAN+rVV10; 325 to 650 °C in optB88-vdW. That rate is an upper bound, and the pressure can be several powers of ten off, so any etching, onset or end of growth there is unsure. Only thresholds tell the two apart, so it may still rise in step with the dose.", "RPBE": 0.0}, {"member": "HCHO", "note": "The precursor's carbon has no sink in the model's main runs, so any that stays shuts the face, and limits the growth by assumption. A lack of deposition by the precursor alone, or a window's upper end, is therefore no sign that it's stable. In the other limit, if its carbon can also become graphite with no barrier, which may be too easy, the precursor alone first goes on depositing at 75 °C in rev-vdW-DF2. Only thresholds tell the two apart, so it may still rise in step with the dose. At 250 °C in r²SCAN+rVV10; 175 °C in RPBE the cycles don't settle, but swing, and their mean is given. Such swings need the model's uniform layer, and may not be real.", "rev-vdW-DF2": 0.0, "r²SCAN+rVV10": 0.0, "optB88-vdW": 0.0, "RPBE": 0.0}, {"member": "HCOOH", "note": "The precursor's carbon has no sink in the model's main runs, so any that stays shuts the face, and limits the growth by assumption. A lack of deposition by the precursor alone, or a window's upper end, is therefore no sign that it's stable. In the other limit, if its carbon can also become graphite with no barrier, which may be too easy, the precursor alone first goes on depositing at 75 °C in rev-vdW-DF2.", "rev-vdW-DF2": 0.0, "r²SCAN+rVV10": 0.0, "optB88-vdW": 0.0, "RPBE": 0.0}, {"member": "HI and then H2", "note": "With shared crowding, 25 K. The precursor's carbon has no sink in the model's main runs, so any that stays shuts the face, and limits the growth by assumption. A lack of deposition by the precursor alone, or a window's upper end, is therefore no sign that it's stable. In the other limit, if its carbon can also become graphite with no barrier, which may be too easy, the precursor alone first goes on depositing at 75 °C in rev-vdW-DF2. Only thresholds tell the two apart, so it may still rise in step with the dose.", "rev-vdW-DF2": 0.0, "optB88-vdW": 0.0, "RPBE": 0.0}, {"member": "N2H4", "note": "The precursor's carbon has no sink in the model's main runs, so any that stays shuts the face, and limits the growth by assumption. A lack of deposition by the precursor alone, or a window's upper end, is therefore no sign that it's stable. In the other limit, if its carbon can also become graphite with no barrier, which may be too easy, the precursor alone first goes on depositing at 75 °C in rev-vdW-DF2. Only thresholds tell the two apart, so it may still rise in step with the dose. Near or below the simulated amounts of NH*, DFT's layers rebuild the face or react, so their saturation is unsure, and a real face may go on reacting.", "rev-vdW-DF2": 0.0, "r²SCAN+rVV10": 0.0, "optB88-vdW": 0.0, "RPBE": 0.0}, {"member": "N2O", "note": "With shared crowding, 0 K. The precursor's own deposition leaves 0 K of rev-vdW-DF2's window if its carbon can also become graphite with no barrier. At 250 °C rev-vdW-DF2 favours solid C after Ir(CH2CHCH2)(CO)3, by 1.20 eV an atom; and IrO2 after N2O, by 0.14 eV an atom. The model keeps such atoms on top, for another dose to remove, so a real film may be less pure, or that solid. The precursor's carbon has no sink in the model's main runs, so any that stays shuts the face, and limits the growth by assumption. A lack of deposition by the precursor alone, or a window's upper end, is therefore no sign that it's stable. In the other limit, if its carbon can also become graphite with no barrier, which may be too easy, the precursor alone first goes on depositing at 75 °C in rev-vdW-DF2. IrO3 leaves as fast as its vapour pressure in the model allows at 325 to 400 °C in rev-vdW-DF2; 500 to 625 °C in r²SCAN+rVV10; 325 to 475 °C in optB88-vdW. That rate is an upper bound, and the pressure can be several powers of ten off, so any etching, onset or end of growth there is unsure. Only thresholds tell the two apart, so it may still rise in step with the dose. Such swings need the model's uniform layer, and may not be real.", "RPBE": 0.0}, {"member": "NH3", "note": "The precursor's carbon has no sink in the model's main runs, so any that stays shuts the face, and limits the growth by assumption. A lack of deposition by the precursor alone, or a window's upper end, is therefore no sign that it's stable. In the other limit, if its carbon can also become graphite with no barrier, which may be too easy, the precursor alone first goes on depositing at 75 °C in rev-vdW-DF2.", "rev-vdW-DF2": 0.0, "r²SCAN+rVV10": 0.0, "optB88-vdW": 0.0, "RPBE": 0.0}, {"member": "NH3 and then H2", "note": "The precursor's carbon has no sink in the model's main runs, so any that stays shuts the face, and limits the growth by assumption. A lack of deposition by the precursor alone, or a window's upper end, is therefore no sign that it's stable. In the other limit, if its carbon can also become graphite with no barrier, which may be too easy, the precursor alone first goes on depositing at 75 °C in rev-vdW-DF2. Only thresholds tell the two apart, so it may still rise in step with the dose.", "rev-vdW-DF2": 0.0, "optB88-vdW": 0.0, "RPBE": 0.0}, {"member": "O2", "note": "With shared crowding, 25 K. The precursor's own deposition leaves 50 K of rev-vdW-DF2's window if its carbon can also become graphite with no barrier. At 225 °C rev-vdW-DF2 favours solid C after Ir(CH2CHCH2)(CO)3, by 1.17 eV an atom; and IrO2 after O2, by 0.47 eV an atom. The model keeps such atoms on top, for another dose to remove, so a real film may be less pure, or that solid. The precursor's carbon has no sink in the model's main runs, so any that stays shuts the face, and limits the growth by assumption. A lack of deposition by the precursor alone, or a window's upper end, is therefore no sign that it's stable. In the other limit, if its carbon can also become graphite with no barrier, which may be too easy, the precursor alone first goes on depositing at 75 °C in rev-vdW-DF2. IrO2 or IrO3 leaves as fast as its vapour pressure in the model allows at 325 to 650 °C in rev-vdW-DF2; 500 to 650 °C in r²SCAN+rVV10; 325 to 650 °C in optB88-vdW. That rate is an upper bound, and the pressure can be several powers of ten off, so any etching, onset or end of growth there is unsure. Only thresholds tell the two apart, so it may still rise in step with the dose. Up to 400 °C the film is etched as IrO3 in only some functionals (50 to 400 °C in RPBE), so that may be their error. At 50 °C that gas's vapour pressure is about 1e-21 Pa in rev-vdW-DF2, 1e-30 Pa in r²SCAN+rVV10, 1e-22 Pa in optB88-vdW and 1e2 Pa in RPBE.", "RPBE": 0.0}, {"member": "O2 and then CH3OH", "note": "With shared crowding, 25 K. The precursor's own deposition leaves 25 K of rev-vdW-DF2's window if its carbon can also become graphite with no barrier. At 250 °C rev-vdW-DF2 favours solid C after Ir(CH2CHCH2)(CO)3, by 1.20 eV an atom; and IrO2 after O2, by 0.46 eV an atom; and C after CH3OH, by 0.64 eV an atom. The model keeps such atoms on top, for another dose to remove, so a real film may be less pure, or that solid. The precursor's carbon has no sink in the model's main runs, so any that stays shuts the face, and limits the growth by assumption. A lack of deposition by the precursor alone, or a window's upper end, is therefore no sign that it's stable. In the other limit, if its carbon can also become graphite with no barrier, which may be too easy, the precursor alone first goes on depositing at 75 °C in rev-vdW-DF2. IrO2 or IrO3 leaves as fast as its vapour pressure in the model allows at 325 to 650 °C in rev-vdW-DF2; 500 to 650 °C in r²SCAN+rVV10; 325 to 650 °C in optB88-vdW. That rate is an upper bound, and the pressure can be several powers of ten off, so any etching, onset or end of growth there is unsure. Only thresholds tell the two apart, so it may still rise in step with the dose. Up to 400 °C the film is etched as IrO3 in only some functionals (50 to 400 °C in RPBE), so that may be their error. At 50 °C that gas's vapour pressure is about 1e-21 Pa in rev-vdW-DF2, 1e-30 Pa in r²SCAN+rVV10, 1e-22 Pa in optB88-vdW and 1e2 Pa in RPBE.", "RPBE": 0.0}, {"member": "O2 and then H2", "note": "With shared crowding, 25 K. The precursor's own deposition leaves 50 K of rev-vdW-DF2's window if its carbon can also become graphite with no barrier. At 225 °C rev-vdW-DF2 favours solid C after Ir(CH2CHCH2)(CO)3, by 1.20 eV an atom; and IrO2 after O2, by 0.47 eV an atom. The model keeps such atoms on top, for another dose to remove, so a real film may be less pure, or that solid. That run has only the shared steps, and may crowd the precursor's own O, N or Si differently, so either result may be false. The precursor's carbon has no sink in the model's main runs, so any that stays shuts the face, and limits the growth by assumption. A lack of deposition by the precursor alone, or a window's upper end, is therefore no sign that it's stable. In the other limit, if its carbon can also become graphite with no barrier, which may be too easy, the precursor alone first goes on depositing at 75 °C in rev-vdW-DF2. IrO2 or IrO3 leaves as fast as its vapour pressure in the model allows at 325 to 650 °C in rev-vdW-DF2; 500 to 650 °C in r²SCAN+rVV10; 325 to 650 °C in optB88-vdW. That rate is an upper bound, and the pressure can be several powers of ten off, so any etching, onset or end of growth there is unsure. Only thresholds tell the two apart, so it may still rise in step with the dose. Up to 400 °C the film is etched as IrO3 in only some functionals (50 to 400 °C in RPBE), so that may be their error. At 50 °C that gas's vapour pressure is about 1e-21 Pa in rev-vdW-DF2, 1e-30 Pa in r²SCAN+rVV10, 1e-22 Pa in optB88-vdW and 1e2 Pa in RPBE.", "RPBE": 0.0}, {"member": "O2 and then NH3", "note": "With shared crowding, 25 K. The precursor's own deposition leaves 50 K of rev-vdW-DF2's window if its carbon can also become graphite with no barrier. At 225 °C rev-vdW-DF2 favours solid C after Ir(CH2CHCH2)(CO)3, by 1.19 eV an atom; and IrO2 after O2, by 0.47 eV an atom. The model keeps such atoms on top, for another dose to remove, so a real film may be less pure, or that solid. The precursor's carbon has no sink in the model's main runs, so any that stays shuts the face, and limits the growth by assumption. A lack of deposition by the precursor alone, or a window's upper end, is therefore no sign that it's stable. In the other limit, if its carbon can also become graphite with no barrier, which may be too easy, the precursor alone first goes on depositing at 75 °C in rev-vdW-DF2. IrO2 or IrO3 leaves as fast as its vapour pressure in the model allows at 325 to 650 °C in rev-vdW-DF2; 500 to 650 °C in r²SCAN+rVV10; 325 to 650 °C in optB88-vdW. That rate is an upper bound, and the pressure can be several powers of ten off, so any etching, onset or end of growth there is unsure. Only thresholds tell the two apart, so it may still rise in step with the dose. Such swings need the model's uniform layer, and may not be real. Up to 400 °C the film is etched as IrO3 in only some functionals (50 to 400 °C in RPBE), so that may be their error. At 50 °C that gas's vapour pressure is about 1e-21 Pa in rev-vdW-DF2, 1e-30 Pa in r²SCAN+rVV10, 1e-22 Pa in optB88-vdW and 1e2 Pa in RPBE.", "RPBE": 0.0}, {"member": "O3", "note": "With shared crowding, 0 K. The model keeps such atoms on top, for another dose to remove, so a real film may be less pure, or that solid. The precursor's carbon has no sink in the model's main runs, so any that stays shuts the face, and limits the growth by assumption. A lack of deposition by the precursor alone, or a window's upper end, is therefore no sign that it's stable. In the other limit, if its carbon can also become graphite with no barrier, which may be too easy, the precursor alone first goes on depositing at 75 °C in rev-vdW-DF2. IrO2 or IrO3 leaves as fast as its vapour pressure in the model allows at 325 to 350 and 425 to 650 °C in rev-vdW-DF2; 500 to 650 °C in r²SCAN+rVV10; 325 to 650 °C in optB88-vdW. That rate is an upper bound, and the pressure can be several powers of ten off, so any etching, onset or end of growth there is unsure. Only thresholds tell the two apart, so it may still rise in step with the dose. At 75 °C that gas's vapour pressure is about 1e-19 Pa in rev-vdW-DF2, 1e-27 Pa in r²SCAN+rVV10, 1e-20 Pa in optB88-vdW and 1e2 Pa in RPBE. Near or below the simulated amounts of O*, DFT's layers rebuild the face or react, so their saturation is unsure, and a real face may go on reacting."}, {"member": "O3 and then H2", "note": "With shared crowding, 0 K. The precursor's own deposition leaves 50 K of rev-vdW-DF2's window if its carbon can also become graphite with no barrier. At 225 °C rev-vdW-DF2 favours solid C after Ir(CH2CHCH2)(CO)3, by 1.20 eV an atom; and IrO2 after O3, by 1.07 eV an atom. The model keeps such atoms on top, for another dose to remove, so a real film may be less pure, or that solid. The precursor's carbon has no sink in the model's main runs, so any that stays shuts the face, and limits the growth by assumption. A lack of deposition by the precursor alone, or a window's upper end, is therefore no sign that it's stable. In the other limit, if its carbon can also become graphite with no barrier, which may be too easy, the precursor alone first goes on depositing at 75 °C in rev-vdW-DF2. IrO2 or IrO3 leaves as fast as its vapour pressure in the model allows at 325 to 350 and 425 to 650 °C in rev-vdW-DF2; 500 to 650 °C in r²SCAN+rVV10; 325 to 650 °C in optB88-vdW. That rate is an upper bound, and the pressure can be several powers of ten off, so any etching, onset or end of growth there is unsure. Only thresholds tell the two apart, so it may still rise in step with the dose. Such swings need the model's uniform layer, and may not be real. Up to 400 °C the film is etched as IrO3 in only some functionals (75 to 400 °C in RPBE), so that may be their error. At 75 °C that gas's vapour pressure is about 1e-19 Pa in rev-vdW-DF2, 1e-27 Pa in r²SCAN+rVV10, 1e-20 Pa in optB88-vdW and 1e2 Pa in RPBE."}, {"member": "chd", "note": "The precursor's carbon has no sink in the model's main runs, so any that stays shuts the face, and limits the growth by assumption. A lack of deposition by the precursor alone, or a window's upper end, is therefore no sign that it's stable. In the other limit, if its carbon can also become graphite with no barrier, which may be too easy, the precursor alone first goes on depositing at 75 °C in rev-vdW-DF2.", "rev-vdW-DF2": 0.0, "r²SCAN+rVV10": 0.0, "optB88-vdW": 0.0, "RPBE": 0.0}]}]}